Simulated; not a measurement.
{"property": "migration barrier, by several methods", "host": "C", "host_structure": "diamond-cubic", "defect": "interstitial Ge", "charge": 2, "unpaired_electrons": 0, "definition": "The highest point of the lowest path that was found on which the guest can travel without end in at least one direction, counted from the defect's lowest form (a form is a relaxed local minimum), at a fixed charge and spin. As for diffusion in equilibrium, the path needn't pass through that form, though a guest that starts there has to get out of it first. The guest may take a host atom's site while that atom stays beside it (within 3.3 Å for the lowest form, unless the path has a lower one, and about 4.7 Å on the way, or 0.3 Å more in the larger cell). It leaves out the energy to form the defect, and any trapping at others. That path is r²SCAN's, for travel in all three dimensions. A rough first look in r²SCAN tried the charges +4, +2 and 0. This one was taken as the lowest of those over part of the gap. It needn't be the stable one at a given Fermi level.", "in_every_method": "The structures are r²SCAN's, in fixed supercells on the host's r²SCAN lattice, and the other methods' values are at those. A method shares the doubts of those that it builds on. There is no zero-point, thermal or spin–orbit term, and the two functionals have no added dispersion term. The values are for supercells with no spin polarisation, and a state with opposite moments on two parts of the defect can be lower. A charged cell has a uniform background, and no correction, which would nearly cancel in a barrier.", "check_against_measurements": "The measured barriers were of guests and vacancies, mostly in silicon, all under 2.1 eV, and none of a halogen. RPA+ and CCSD(T) came no nearer than r²SCAN. The search can miss a lower form or path, which no later method would mend, and a measured barrier can include trapping or be along a harder direction.", "methods": [{"method": "r²SCAN", "program": "dft", "how": "Plane-wave PAW DFT, on the host's r²SCAN lattice, with the supercell fixed and all atoms free. Forms were relaxed from many starts and joined by climbing-image elastic bands, in r²SCAN at 420 eV, in 128 sites with one mean-value k-point. The search then went on from its low forms and hops in 432 sites with the Γ point. In all it took 113 relaxations and 127 bands in r²SCAN. r²SCAN's barrier is from single points on the deciding structures, at 520 eV with one mean-value k-point. Those runs were made earlier, and aren't among the times below.", "known_error": "It missed 20 measured barriers in covalent semiconductors by 0.11 eV on average (at worst 0.75 too low).", "barrier_eV": 5.19}, {"method": "HSE06", "program": "dft", "how": "r²SCAN's value, plus the change from r²SCAN to HSE06 in self-consistent single points, in 128 sites at 520 eV with one mean-value k-point.", "known_error": "It missed 20 measured barriers in covalent semiconductors by 0.14 eV on average (at worst 0.76 too low).", "barrier_eV": 5.04}, {"method": "RPA+ on r²SCAN's orbitals", "program": "dft", "how": "r²SCAN's value, plus the change from r²SCAN to exact exchange with random-phase correlation and a local short-range correction, evaluated once on r²SCAN's orbitals. That is for the whole cell of 128 sites at 500 eV, without the cores' correlation, at the one k-point (½, ½, 0).", "known_error": "It missed 19 measured barriers in covalent semiconductors by 0.11 eV on average (at worst 0.78 too low). Another k-point moved its change by up to 0.24 eV in a test with a small gap, and by 0.03 or less in four others.", "barrier_eV": 4.95, "each_run_with_its_scf": ["17.7 minutes on 32 vCPUs, with 24 GiB", "18.6 minutes on 32 vCPUs, with 24 GiB"]}, {"method": "RPA+ on HSE06's orbitals", "program": "dft", "how": "HSE06's value, plus the change from HSE06 to exact exchange with random-phase correlation and a local short-range correction, evaluated once on HSE06's orbitals. That is for the whole cell of 128 sites at 500 eV, without the cores' correlation, at the one k-point (½, ½, 0).", "known_error": "It missed 20 measured barriers in covalent semiconductors by 0.11 eV on average (at worst 0.77 too low). Other k-points moved its change by up to 0.05 eV in five hops in Si and Ge.", "barrier_eV": 4.98, "each_run_with_its_scf": ["19.7 minutes on 32 vCPUs, with 30 GiB", "19.0 minutes on 32 vCPUs, with 30 GiB"]}, {"method": "CCSD(T) embedded in RPA+", "program": "dft", "how": "The value in RPA+ on HSE06's orbitals, plus the change when coupled cluster with singles, doubles and perturbative triples replaces it for 74 electrons on and around 1 Ge and 10 C, in the same cell and at the same k-point. It keeps about 8 to 11 virtual natural orbitals for each occupied one, with an MP2 correction for more. The rest of the crystal stays in RPA+.", "known_error": "It missed 20 measured barriers in covalent semiconductors by 0.11 eV on average (at worst 0.73 too low). A larger region or more virtual orbitals moved it by up to 0.03 eV in five simple closed-shell hops.", "barrier_eV": 5.01, "each_run_with_its_scf_and_rpa": ["84.1 minutes on 32 vCPUs, with 35 GiB", "69.7 minutes on 32 vCPUs, with 35 GiB"]}], "warnings_in_those_runs": {"correlation_precision": "With these settings, the correlated method runs partly below double precision."}, "structures": {"about": "r²SCAN's places in the smaller cell, in Å, of the atoms near the change, at the minimum and then at the saddle, where like atoms are paired by nearness. The saddle needn't lie beside the minimum, so the arrows needn't show a single hop, and an atom's periodic image may be nearer to the guest than the place that is shown. A star marks CCSD(T)'s region.", "unit_cell_ang": [[3.56, 0.0, 0.0], [0.0, 3.56, 0.0], [0.0, 0.0, 3.56]], "supercell_ang": [[0.0, 7.12, 7.12], [7.12, 0.0, 7.12], [7.12, 7.12, 0.0]], "atoms": ["Ge* 0.00 0.00 0.00 → 0.91 0.60 0.44", "C* -1.59 0.53 -1.59 → -0.53 0.05 -0.61", "C* -1.87 -0.70 -1.87 → -1.78 0.07 -1.78", "C* -2.75 -1.12 -2.75 → -2.60 -0.94 -2.60", "C* -0.97 -1.25 -0.97 → -0.89 -1.21 -0.87", "C* 1.08 1.00 -0.97 → 0.57 0.65 -1.27", "C* -0.73 1.03 -2.62 → -0.90 0.92 -2.72", "C* -2.62 1.03 -0.73 → -2.69 0.91 -0.86", "C* -0.97 1.00 1.08 → -1.04 0.83 0.78", "C* 1.87 1.78 0.05 → 2.05 1.92 0.28", "C* 1.03 -1.05 1.03 → 1.11 -1.03 1.10", "C 1.85 -0.04 1.85 → 1.98 -0.08 2.00", "C 0.05 1.78 1.87 → 0.13 1.79 1.87", "C -1.71 -1.91 -3.58 → -1.71 -1.83 -3.50", "C -3.58 -1.91 -1.72 → -3.50 -1.83 -1.71", "C 2.73 0.85 0.95 → 2.89 0.91 1.07", "C 0.15 1.89 -1.76 → -0.02 1.83 -1.84", "C -1.76 1.89 0.15 → -1.81 1.82 0.02", "C 0.95 2.65 0.95 → 1.02 2.75 1.02", "C -1.73 1.80 -3.51 → -1.74 1.78 -3.54", "C -3.51 1.80 -1.73 → -3.53 1.78 -1.73", "C 0.09 -1.93 -1.78 → 0.05 -1.91 -1.77", "C -1.78 -1.93 0.09 → -1.75 -1.89 0.07", "C 0.95 0.85 2.73 → 0.99 0.85 2.79", "C -3.52 -0.06 -3.52 → -3.46 -0.03 -3.46", "C -0.81 2.71 -0.81 → -0.85 2.67 -0.85", "C -2.65 -2.78 -0.82 → -2.63 -2.74 -0.83", "C -0.82 -2.78 -2.65 → -0.84 -2.76 -2.64", "C 1.88 -0.01 -1.76 → 1.76 -0.08 -1.81", "C -3.49 -0.03 0.05 → -3.52 -0.03 0.05", "C 0.05 -0.02 -3.49 → 0.03 -0.04 -3.54", "C -1.76 -0.01 1.88 → -1.74 -0.05 1.80", "C -2.61 2.68 -2.61 → -2.62 2.67 -2.62", "C 0.06 -1.84 1.86 → 0.08 -1.82 1.87", "C 1.86 -1.84 0.06 → 1.87 -1.84 0.09", "C 2.73 -0.92 -0.83 → 2.70 -0.90 -0.82", "C 0.95 -0.92 -2.61 → 0.92 -0.98 -2.67", "C -0.84 -0.92 -4.39 → -0.84 -0.93 -4.41", "C -4.39 -0.92 -0.84 → -4.40 -0.93 -0.83", "C -2.61 -0.92 0.95 → -2.63 -0.94 0.93", "C 3.62 -0.03 0.06 → 3.64 -0.01 0.08", "C -2.60 0.85 -4.38 → -2.58 0.87 -4.37", "C -4.38 0.85 -2.60 → -4.39 0.86 -2.60", "C -1.73 -3.64 -1.73 → -1.73 -3.63 -1.73", "C -0.83 -0.92 2.73 → -0.82 -0.91 2.71", "C 2.74 2.65 -0.83 → 2.75 2.64 -0.82", "C -0.83 -2.74 0.96 → -0.81 -2.72 0.96", "C 0.96 -2.74 -0.83 → 0.95 -2.72 -0.82", "C -1.72 3.57 -1.72 → -1.73 3.57 -1.73", "C 0.07 3.57 0.07 → 0.07 3.54 0.06"]}, "run_times": ["r²SCAN single point, in the DFT code, 2 runs (129 atoms): 7 to 9 s each on 16 vCPUs (AMD EPYC, Intel Xeon).", "HSE06 single point, in the DFT code, 2 runs (129 atoms): 28 to 32 s each on 16 vCPUs (AMD EPYC, Intel Xeon).", "RPA+ single point on r²SCAN's orbitals, in the DFT code, 2 runs (129 atoms): 1,064 to 1,119 s each on 32 vCPUs (AMD EPYC).", "RPA+ single point on HSE06's orbitals, in the DFT code, 2 runs (129 atoms): 1,142 to 1,185 s each on 32 vCPUs (AMD EPYC).", "CCSD(T) within RPA+ single point on HSE06's orbitals, in the DFT code, 2 runs (129 atoms): 4,186 to 5,048 s each on 32 vCPUs (AMD EPYC)."]}